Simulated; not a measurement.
{"formula": "Ag2P7", "space_group": "C2/m", "property": "band gap", "method": {"name": "HSE06, without phonons or spin–orbit coupling, but for the values that name the coupling", "program": "dft", "known_error": "In our tests on 80 compounds of Cu or Ag, HSE06 missed the measured gap by 0.35 eV on average, and was usually too narrow."}, "notes": ["HSE06's band edges were sought on its k-mesh, at points where the ground state's bands lie at or near their edges, and where its own levels pointed to a narrower gap. So a place that symmetry doesn't fix is usually taken from those bands, and is only rough.", "Coordinates of k are in the reciprocal axes of the conventional cell."], "structure": {"cell": {"a": 13.415, "b": 7.597, "c": 15.304, "beta": 109.7}, "sites": [["Ag", "4i", 0.0392, 0, 0.3548], ["Ag", "4i", 0.1548, 0, 0.9687], ["Ag", "4i", 0.2736, 0, 0.5677], ["Ag", "4i", 0.3909, 0, 0.205], ["P", "4i", 0.1169, 0, 0.794], ["P", "4i", 0.2334, 0, 0.3937], ["P", "4i", 0.3549, 0, 0.0365], ["P", "4i", 0.4717, 0, 0.6362], ["P", "8j", 0.0181, 0.2668, 0.5759], ["P", "8j", 0.089, 0.2776, 0.0223], ["P", "8j", 0.1215, 0.3503, 0.1707], ["P", "8j", 0.1937, 0.2521, 0.6256], ["P", "8j", 0.2094, 0.2253, 0.777]], "relaxed_in": "r²SCAN", "starting_structure": "a guess, made by putting other elements into another crystal's structure, and relaxing or resizing it with learned potentials"}, "values": {"band_gap_eV": 1.59, "gap_type": "indirect, but nearly direct", "valence_top_at": "near k = (0.56, 0, −0.56)", "conduction_bottom_at": "Γ", "least_direct_gap_eV": 1.61, "least_direct_gap_at": "Γ", "band_gap_with_spin_orbit_eV": 1.58}, "ground_state": {"method": "r²SCAN", "program": "dft", "energy_above_hull_meV_per_atom": 4, "band_gap_eV": 1.14, "magnetic_order": "none"}, "notes_on_the_results": {"notes": ["At their nearest, the two edges' k-points lie 0.30 Å⁻¹ apart.", "The gap with spin–orbit coupling is HSE06's, less the 0.01 eV that the coupling takes from the gap in r²SCAN on this structure."]}, "run_times": {"this_property": ["HSE06 single point with band energies (36 atoms, 15 k-points, bands at 6 k-points): 35 s on 32 vCPUs (AMD EPYC).", "r²SCAN+SOC single point with band energies (36 atoms, 15 k-points, with a search for the band edges over many further k-points): 37 s on 16 vCPUs (AMD EPYC).", "Together these used 29 vCPU-minutes.", "Of these, the runs added for a study of the band edges with spin–orbit coupling (methods run: r²SCAN+SOC) used 9.9 vCPU-minutes.", "A calculation may also rest on runs that weren't added for it."]}}